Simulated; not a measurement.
{"formula": "Sr3MoO6", "space_group": "P1", "property": "effective masses", "method": {"name": "r²SCAN without spin–orbit coupling or phonons, as the bare bands' conductivity masses, averaged over each edge's carriers at 300 K", "program": "The DFT code and BoltzTraP2 26.3.1", "known_error": "We have no test on bands as narrow as its holes', whose masses depend strongly on the functional, and whose real carriers often hop as small polarons, while in our tests the electrons' masses of 12 semiconductors were 8% off HSE06's."}, "notes": ["A carrier's mass is the harmonic mean over directions.", "The distance to the next band is the least at one k-point, among the states within 0.1 eV of the edge.", "A density-of-states mass gives the effective density of states at 300 K, and can lie under the conductivity mass where a band isn't parabolic.", "Values are capped at 50 mₑ. A heavier mass is only rough, and the interpolation's noise can make it far too light.", "Coordinates of k are in the reciprocal axes of the conventional cell.", "The remaining notes are on the crystal's structure and ground state.", "The gap in r²SCAN is typically 20 to 30% too narrow, by our tests."], "structure": {"cell": {"a": 10.092, "b": 10.104, "c": 10.14, "alpha": 80.57, "beta": 71.43, "gamma": 60.53}, "sites": [["Sr", "1a", 0, 0, 0], ["Sr", "1a", 0.0134, 0.078, 0.6509], ["Sr", "1a", 0.0452, 0.3883, 0.6895], ["Sr", "1a", 0.1023, 0.7273, 0.4807], ["Sr", "1a", 0.1827, 0.0418, 0.2581], ["Sr", "1a", 0.3065, 0.3403, 0.9826], ["Sr", "1a", 0.3205, 0.6699, 0.1056], ["Sr", "1a", 0.3454, 0.7412, 0.7225], ["Sr", "1a", 0.4223, 0.045, 0.4938], ["Sr", "1a", 0.437, 0.4018, 0.604], ["Sr", "1a", 0.5529, 0.3268, 0.2232], ["Sr", "1a", 0.5949, 0.9639, 0.1206], ["Sr", "1a", 0.6321, 0.7104, 0.9087], ["Sr", "1a", 0.7012, 0.0088, 0.7043], ["Sr", "1a", 0.7302, 0.6817, 0.5554], ["Sr", "1a", 0.8141, 0.3414, 0.4299], ["Sr", "1a", 0.8986, 0.3876, 0.0583], ["Sr", "1a", 0.9283, 0.688, 0.2121], ["Mo", "1a", 0.0023, 0.6915, 0.8527], ["Mo", "1a", 0.1774, 0.3593, 0.342], ["Mo", "1a", 0.3407, 0.041, 0.8456], ["Mo", "1a", 0.5012, 0.693, 0.3498], ["Mo", "1a", 0.6673, 0.3584, 0.856], ["Mo", "1a", 0.8419, 0.0249, 0.3414], ["O", "1a", 0.0121, 0.5463, 0.4327], ["O", "1a", 0.0485, 0.3806, 0.2269], ["O", "1a", 0.0594, 0.8607, 0.2405], ["O", "1a", 0.074, 0.4765, 0.8828], ["O", "1a", 0.08, 0.2455, 0.4724], ["O", "1a", 0.1064, 0.7032, 0.9746], ["O", "1a", 0.1827, 0.155, 0.9936], ["O", "1a", 0.1859, 0.6327, 0.693], ["O", "1a", 0.2191, 0.0685, 0.7256], ["O", "1a", 0.2706, 0.4579, 0.1992], ["O", "1a", 0.2891, 0.3403, 0.4696], ["O", "1a", 0.3103, 0.8547, 0.472], ["O", "1a", 0.3171, 0.8637, 0.9295], ["O", "1a", 0.3512, 0.1651, 0.2607], ["O", "1a", 0.3896, 0.195, 0.7428], ["O", "1a", 0.3872, 0.5871, 0.3521], ["O", "1a", 0.4465, 0.8023, 0.1862], ["O", "1a", 0.4565, 0.4838, 0.8423], ["O", "1a", 0.5087, 0.9925, 0.9217], ["O", "1a", 0.5223, 0.8833, 0.6982], ["O", "1a", 0.5544, 0.5842, 0.5242], ["O", "1a", 0.6065, 0.2251, 0.9815], ["O", "1a", 0.6175, 0.802, 0.347], ["O", "1a", 0.616, 0.4784, 0.0183], ["O", "1a", 0.6489, 0.1888, 0.434], ["O", "1a", 0.6898, 0.5295, 0.2605], ["O", "1a", 0.7192, 0.2532, 0.6901], ["O", "1a", 0.7415, 0.4992, 0.7439], ["O", "1a", 0.7758, -0.0024, 0.1997], ["O", "1a", 0.8043, 0.8816, 0.4608], ["O", "1a", 0.8222, 0.7178, 0.0103], ["O", "1a", 0.881, 0.7071, 0.73], ["O", "1a", 0.8867, 0.2436, 0.8678], ["O", "1a", 0.8933, 0.1761, 0.2202], ["O", "1a", 0.9396, 0.9054, 0.8135], ["O", "1a", 0.9563, 0.0318, 0.4573]], "relaxed_in": "r²SCAN", "starting_structure": "a guess, made by putting other elements into another crystal's structure, and relaxing or resizing it with learned potentials"}, "values": {"electron_mass_mₑ": 2.8, "electron_masses_by_direction_mₑ": {"at 16° from [10−1]": 2.0, "at 12° from the normal to the ac plane": 2.2, "at 10° from [101]": 6.9}, "electron_density_of_states_mass_mₑ": 2.5, "effective_density_of_conduction_states_at_300_K_per_cm3": 1e+20, "conduction_bottom_at": "zone-boundary point k = (0, 0.5, 0)", "distance_to_the_next_conduction_band_eV": 0.05, "hole_mass_mₑ": "over 50", "hole_masses_by_direction_mₑ": {"at 13° from a": 30, "at 9° from [01−1]": "over 50", "at 15° from [1−1−1]": "over 50"}, "hole_density_of_states_mass_mₑ": 12, "effective_density_of_valence_states_at_300_K_per_cm3": 1.1e+21, "valence_top_at": "Γ", "distance_to_the_next_valence_band_eV": 0.06}, "ground_state": {"method": "r²SCAN", "program": "dft", "energy_above_hull_meV_per_atom": 0, "magnetic_order": "none"}, "notes_on_the_results": {"notes": ["Holes, whose edge lies at Γ: 30.2 mₑ at 13° from a, 56 at 9° from [01−1] and 150 at 15° from [1−1−1], with a harmonic mean of 52. Their density-of-states mass, with all bands and valleys, is 12.4 mₑ. At the edge's own wavevector, the next band lies 0.08 eV lower. Among the states within 0.1 eV of the edge, that vertical distance falls to about 0.06 eV."]}, "run_times": {"this_property": ["r²SCAN single point with band energies, 4 runs (60 atoms, 18 k-points): from 46 s (bands at 36 k-points) to 6.7 min (bands at 320 k-points) on 16 vCPUs (AMD EPYC), summing to 18 min.", "BoltzTraP2, band interpolation and Boltzmann transport (60 atoms, 23 bands, 256 irreducible k-points): 6 s on 4 vCPUs (AMD EPYC).", "Together these used 4.8 vCPU-hours."]}}